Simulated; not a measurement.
{"material": "P4/mmm CoPt(001) on P4/nmm WO₃(001)", "family": "metals on semiconductors and insulators", "design": {"substrate": "WO3", "film": "CoPt", "fit": 1}, "method": "One abrupt interface between two stoichiometric slabs in vacuum, at 0 K, with the film strained to the substrate. Indices are on the axes of each space group's standard setting. Each crystal was relaxed beforehand in r²SCAN+rVV10 in VASP. The learned potential PET-MAD ranked its faces and endings, and with D3 chose the arrangement, and but for magnetic metals and some other magnets set the film's thinning and inner displacements and each slab's far face, which DFT holds as they are. r²SCAN+rVV10 in our DFT code (PAW, 480 eV, dipole correction) relaxed up to 6 Å on each side of the interface, and the same atoms of each slab alone, for up to three pairs of endings. The values are those of the pair with the highest work of separation less the cost of its two cuts, which is the potential's less what the bare slabs gain in DFT. Band edges are those of the unstrained bulk crystals in HSE06, plus any spin–orbit shift from r²SCAN in VASP, lined up by the atoms' potentials in each slab's middle, and followed to the interface along any field there.", "check_against_measurements": {"summary": "The barriers were compared with published measurements on 249 pairs, whatever face was measured and with a pair's two barriers related by its measured gap, and were 0.45 eV off for electrons and 0.53 for holes (root mean square), with the largest misses on wide gaps. Their differences between two substrates under one metal beat predicting none, though for electrons only narrowly without the gaps of over 5 eV, but those between two metals on one substrate didn't: they were 0.44 eV off against 0.38, though 70% of those measured at 0.2 eV or more had the right sign. The works were compared with those of 62 pairs, mostly from liquid drops on ceramics or glass and then raised by 28% (the median by which the solid metals' calculated surface energies exceed their liquids' measured surface tensions), and were 0.76 J/m² too high on average, most of all on nitrides, SiC and diamond, and their differences were worse than predicting none (1.04 against 0.54 J/m²). The dipole is unchecked. Where two metals' barriers were calculated to differ by 0.65 eV or more, the measured difference was typically a third of that, so a ranking of metals is the calculation's, and may not hold in real contacts. The 25 electron barriers that were calculated at 0.6 eV or less, with 1.5 eV or more for holes, were 0.5 eV too low on average. About a fifth of the library was added after this comparison: most of its magnets, ordered alloys and semimetals, every crystal of over 24 atoms, and those with Pr, Nd or a noble gas. Eleven electron barriers with those metals, seven of them Cr's, were then 0.77 eV off, or 0.43 without Cr on BN, which was 2.2 eV too low. Three more were stopped unfinished.", "properties": {"electron barrier": {"bar": "missed, with an error in a change of substrate of 0.63 eV, against a bar of 0.40 and 1.31 for predicting no change", "least_change_taken_as_resolved": "0.65 eV"}, "hole barrier": {"bar": "missed, with an error in a change of substrate of 0.80 eV, against a bar of 0.40 and 1.71 for predicting no change", "least_change_taken_as_resolved": "0.8 eV"}}, "failed": {"a barrier's change between two metals on one substrate": "an error of 0.44 eV, against a bar of 0.40 and 0.38 for predicting no change", "work of separation": "an error in a change of 1.04 J/m², against a bar of 0.45 and 0.54 for predicting no change"}}, "known_limit": "Against measurements of liquid metals on crystals with a gap, this method's works of separation did worse than predicting no change. They are those of ideal, clean faces, and can be many times the measured ones, above all on diamond, SiC and nitrides.", "warnings": ["Nothing tests how far the two crystals would react in time, or whether this interface could be grown. Other faces, endings or oxygen contents can give very different values."], "caution": "Some of these results are doubtful; see the notes after them.", "substrate": {"formula": "WO3", "space_group": "P4/nmm", "lattice_lengths_A": [5.302, 5.302, 3.92], "face": "(001)", "cells_in_the_ending": 1, "outer_planes_before_relaxing": "O, WO₄ at 2.0 Å, W at 2.3 Å (the cut goes through a plane of O₂, and leaves it partly filled, with O)", "on_the_relaxed_bare_face": "each element's outermost atom lies at a depth of 0.0 Å for O and 1.7 Å for W", "hse06_gap_eV": 1.66, "r2scan_rvv10_gap_without_spin_orbit_coupling_eV": 0.94, "spin_orbit_coupling_included": true, "bare_ionisation_energy_eV": 8.55, "bare_electron_affinity_eV": 6.88}, "film": {"formula": "CoPt", "space_group": "P4/mmm", "lattice_lengths_A": [2.672, 2.672, 3.711], "face": "(001)", "cells_in_the_ending": 1, "outer_planes_before_relaxing": "Co, Pt at 1.9 Å", "on_the_relaxed_bare_face": "each element's outermost atom lies at a depth of 0.0 Å for Co and 1.8 Å for Pt", "note": "The lattice lengths are the unstrained crystal's, and the bare levels the strained film's.", "bare_work_function_eV": 4.48}, "fit": "4 cells of CoPt(001) on 1 of WO₃(001), with [010] along [100], in 28.1 Å² and 80 atoms; the film is strained by −0.8% and −0.8% in the plane and +0.9% along its normal", "values": {"electron_barrier_eV": -0.97, "hole_barrier_eV": 2.64, "work_of_separation_J_per_m2": 1.6, "shortest_distance_across_A": 2.03, "interface_dipole_eV": -1.42}, "standard_errors": {"electron_barrier_eV": 0.97, "hole_barrier_eV": 0.97, "interface_dipole_eV": 0.97}, "definitions": {"electron_barrier_eV": "The substrate's conduction edge less the Fermi level.", "hole_barrier_eV": "The Fermi level less the substrate's valence edge.", "work_of_separation_J_per_m2": "The energy to part the interface into two relaxed slabs, with the film still strained.", "shortest_distance_across_A": "The shortest distance between an atom of the substrate and one of the film.", "interface_dipole_eV": "How far joining raises the film's levels against the substrate's, from where a common vacuum level puts them.", "standard_errors": "Rough allowances for tied endings, a field in a slab, charge in r²SCAN's bands or a semimetal's gap on the k-mesh. They aren't statistical, and leave out the method's own error."}, "search": ["the learned potential PET-MAD, with D3's dispersion, relaxed 32 placings of 2 pairs of endings, and has a work of separation of 1.53 J/m² for this one", "WO₃ ends, before relaxing and in one cell of its face, in O, WO₄ at 2.0 Å, W at 2.3 Å (the cut goes through a plane of O₂, and leaves it partly filled, with O)", "CoPt ends, before relaxing and in one cell of its face, in Co, Pt at 1.9 Å", "the potential has no spin, and was given Ni in place of Co", "in the search, ferromagnetic CoPt kept its bulk's structure throughout"], "other_endings": ["in the same DFT with CoPt ending in Pt, Co at 1.9 Å, which ranks 0.94 J/m² behind: electron barrier −0.39 eV, hole barrier 2.05 eV, dipole −1.28 eV and work of separation 0.62 J/m², with a bare work function of 5.21 eV for CoPt and Pt–O nearest across (its joined cell's furthest atom, of O, moved 0.14 Å; less sure, for charge in r²SCAN's own bands and a negative barrier)"], "bonding": "shortest distance across 2.03 Å (Co–O, the film's atom first); contacts within 1.17 times their covalent radii and 0.7 Å of both atoms' shortest: Co–O 14.2 per nm² at 2.03–2.06 Å", "structure": {"cell_A": [[5.302, 0.0, 0.0], [0.0, 5.302, 0.0], [0.0, 0.0, 50.4]], "symbols": "O W O O O O W O O W O O O O W O O W O O O O W O O W O O O O W O O W O O O O W O O W O O O O W O Pt Co Pt Co Pt Co Pt Co Pt Co Pt Co Pt Co Pt Co Pt Co Pt Co Pt Co Pt Co Pt Co Pt Co Pt Co Pt Co", "substrate_atoms": 48, "positions_from_the_learned_potential_A": [[5.3, 2.65, 6.51], [0.01, 2.65, 8.2], [3.95, 1.3, 8.47], [1.35, 1.3, 8.47], [1.35, 4.01, 8.46], [3.94, 4.0, 8.46], [2.66, 0.0, 8.89], [5.3, 2.66, 10.52], [2.65, 5.3, 10.61], [0.0, 2.65, 12.27], [3.98, 1.33, 12.53], [1.33, 1.33, 12.53], [1.33, 3.98, 12.53], [3.98, 3.98, 12.53], [2.65, 0.0, 12.79], [0.0, 2.65, 14.44], [2.65, 0.0, 14.54], [0.0, 2.65, 16.2], [3.98, 1.33, 16.45], [1.33, 1.33, 16.45], [1.33, 3.98, 16.45], [3.98, 3.98, 16.45], [2.65, 0.0, 16.71], [0.0, 2.65, 18.36], [2.65, 0.0, 18.46], [0.0, 2.65, 20.12], [3.98, 1.33, 20.37], [1.33, 1.33, 20.37], [1.33, 3.98, 20.37], [3.98, 3.98, 20.37], [2.65, 0.0, 20.63], [0.0, 2.65, 22.28], [2.65, 0.0, 22.38], [0.0, 2.65, 24.04], [3.98, 1.33, 24.29], [1.33, 1.33, 24.29], [1.33, 3.98, 24.29], [3.98, 3.98, 24.29], [2.65, 5.28, 24.36], [0.0, 3.02, 26.33], [2.66, 5.11, 26.28], [0.0, 2.7, 28.03], [3.99, 1.35, 28.0], [1.3, 1.35, 28.0], [1.32, 3.98, 28.68], [3.99, 3.99, 28.67], [2.65, 0.02, 28.1], [2.65, 0.52, 30.01], [5.3, 2.93, 43.89], [3.97, 4.25, 42.02], [5.3, 2.93, 40.14], [3.97, 4.25, 38.27], [5.3, 2.93, 36.4], [3.97, 4.25, 34.53], [5.3, 2.93, 32.66], [3.97, 4.25, 30.79], [2.65, 2.93, 43.89], [1.32, 4.25, 42.02], [2.65, 2.93, 40.14], [1.32, 4.25, 38.27], [2.65, 2.93, 36.4], [1.32, 4.25, 34.53], [2.65, 2.93, 32.66], [1.32, 4.25, 30.79], [5.3, 0.27, 43.89], [3.97, 1.6, 42.02], [5.3, 0.27, 40.14], [3.97, 1.6, 38.27], [5.3, 0.27, 36.4], [3.97, 1.6, 34.53], [5.3, 0.27, 32.66], [3.97, 1.6, 30.79], [2.65, 0.27, 43.89], [1.32, 1.6, 42.02], [2.65, 0.27, 40.14], [1.32, 1.6, 38.27], [2.65, 0.27, 36.4], [1.32, 1.6, 34.53], [2.65, 0.27, 32.66], [1.32, 1.6, 30.79]], "relaxed_positions_A": [[5.3, 2.65, 6.51], [0.01, 2.65, 8.2], [3.95, 1.3, 8.47], [1.35, 1.3, 8.47], [1.35, 4.01, 8.46], [3.94, 4.0, 8.46], [2.66, 0.0, 8.89], [5.3, 2.66, 10.52], [2.65, 5.3, 10.61], [0.0, 2.65, 12.27], [3.98, 1.33, 12.53], [1.33, 1.33, 12.53], [1.33, 3.98, 12.53], [3.98, 3.98, 12.53], [2.65, 0.0, 12.79], [0.0, 2.65, 14.44], [2.65, 0.0, 14.54], [0.0, 2.65, 16.2], [3.98, 1.33, 16.45], [1.33, 1.33, 16.45], [1.33, 3.98, 16.45], [3.98, 3.98, 16.45], [2.65, 0.0, 16.71], [0.0, 2.65, 18.36], [2.65, 0.0, 18.46], [0.0, 2.65, 20.12], [3.98, 1.33, 20.37], [1.33, 1.33, 20.37], [1.33, 3.98, 20.37], [3.98, 3.98, 20.37], [2.65, 0.0, 20.63], [0.0, 2.65, 22.28], [2.65, 0.0, 22.38], [0.0, 2.65, 24.04], [3.98, 1.33, 24.29], [1.33, 1.33, 24.29], [1.33, 3.98, 24.29], [3.98, 3.98, 24.29], [2.65, 5.3, 24.36], [0.0, 2.67, 26.28], [2.65, 5.28, 26.32], [0.0, 2.65, 28.01], [3.98, 1.35, 28.37], [1.3, 1.32, 28.38], [1.33, 3.94, 28.42], [4.01, 3.97, 28.42], [2.66, -0.0, 28.13], [2.65, 0.0, 30.11], [5.31, 2.64, 43.88], [3.98, 3.97, 42.01], [5.31, 2.64, 40.14], [3.98, 3.97, 38.27], [5.31, 2.64, 36.4], [4.01, 3.94, 34.51], [5.31, 2.64, 32.61], [4.05, 3.9, 30.69], [2.66, 2.64, 43.88], [1.33, 3.97, 42.01], [2.66, 2.64, 40.14], [1.33, 3.97, 38.27], [2.66, 2.64, 36.4], [1.3, 3.94, 34.51], [2.65, 2.67, 32.59], [1.26, 3.9, 30.69], [5.31, -0.01, 43.88], [3.98, 1.32, 42.01], [5.31, -0.01, 40.14], [3.98, 1.32, 38.27], [5.31, -0.01, 36.4], [4.02, 1.35, 34.51], [5.31, -0.02, 32.59], [4.03, 1.36, 30.74], [2.66, -0.01, 43.88], [1.33, 1.32, 42.01], [2.66, -0.01, 40.14], [1.33, 1.32, 38.27], [2.66, -0.01, 36.4], [1.3, 1.35, 34.51], [2.66, 0.01, 32.81], [1.27, 1.37, 30.72]], "largest_force_eV_per_A": 0.077}, "notes_on_the_results": {"warnings": ["Alone, the slab of WO₃ carries a field, by which its bare levels were moved 0.13 eV.", "WO₃'s bare levels, and so the dipole, are those of its partly filled plane, and may be far from a real surface's. So may the line-up, where the crystals hardly bond.", "The Fermi level has reached r²SCAN's own conduction band, whose carriers hold it back, so the barriers are less sure. The edges are read just behind the relaxed atoms.", "A negative barrier's size isn't reliable, since the edges were corrected after the charge had settled, and the k-mesh misses the band's extremum. It means that there is little or no barrier, and that the other is about the gap."]}, "run_times": ["structure search with the learned potential PET-MAD and D3 (80 atoms): 191 s on 16 vCPUs (AMD EPYC).", "r²SCAN+rVV10 potentials and edges of a bulk crystal in our DFT code (8 atoms): 8 s on 16 vCPUs (Intel Xeon).", "HSE06 band edges of a bulk crystal in our DFT code (8 atoms): 5 s on 16 vCPUs (AMD EPYC).", "r²SCAN+rVV10 relaxation of a slab in our DFT code, 5 runs (32 to 80 atoms): 77 to 3,298 s each on 16 vCPUs (AMD EPYC, Intel Xeon).", "r²SCAN+rVV10 single point of a slab in our DFT code, 5 runs (32 to 80 atoms): 40 to 1,186 s each on 16 vCPUs (AMD EPYC, Intel Xeon)."]}